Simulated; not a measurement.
{"property": "how strain changes a point defect's energies", "host": "silicon", "formula": "Si", "defect": "Ga on a site of Si paired with Te on a site of Si", "symbol": "Ga_Si–Te_Si", "method": "Plane-wave PAW DFT, in a supercell of 256 sites with one k-point away from Γ, Gaussian smearing of 0.01 eV and no symmetry, at 0 K and without vibrations, dispersion or spin–orbit coupling. Each charge starts from its own lowest site, structure and spin, which a search of many sites, rebonded shapes and random moves had found in r²SCAN and HSE06, without strain and with an older build. HSE06 relaxed the atoms to 0.005 eV/Å without strain, and to 0.01 at each strain of the series. DD-r²SCAN and r²SCAN each moved the atoms again, without strain. Each method has its own lattice and elastic constants, and its cutoff's middle is 390 eV in HSE06, 450 eV in DD-r²SCAN and 450 eV in r²SCAN. DD-r²SCAN is a dielectric-dependent global hybrid on r²SCAN, whose 8.5% of exact exchange is the inverse of r²SCAN's optical permittivity. G₀W₀ gives only the slope of the host's gap, on r²SCAN's orbitals and lattice and among 6×6×6 k-points, and warned that its gap or screening isn't converged. Each relaxed cell was searched for lower electronic states, with an open shell's net spin held. A strained one starts from the unstrained structure and magnetic order, so another form may come lower under strain. Dipoles come from the stress less the perfect supercell's, averaged over the defect's own symmetry. Charged formation energies have Kumagai and Oba's correction, with r²SCAN's static permittivity and its slope in the strain. Their dipoles take the band edge's own slope, in place of the program's estimated offset.", "known_error": "Against measurements, and as a share of their mean size, HSE06 missed the volumes of 12 dopants in Si, Ge, GaAs and diamond by 20% on average, the pressure shifts of 16 levels in Si, Ge, GaAs and InP by 19%, and the traceless dipoles of 6 defects in Si and diamond by 26%, with every clear sign right. Most of those levels' shifts are largely the band's own. No other host was checked, and so no oxide or nitride.", "definitions": "Strain and stress are positive in tension. The conventional cell's a lies along x and its b in the plane of x and y, and tensors are listed as xx, yy, zz, yz, xz and xy. The elastic dipole is minus the formation energy's slope in the strain, with the atoms' chemical potentials fixed. The relaxation volume is that energy's slope in the pressure, where 1 Å³ is 6.24 meV/GPa. It's the crystal's change of volume at a fixed number of sites. An atom's listed neighbours are only its nearest, and may leave out bonds that are over about a tenth longer. A charged defect's values depend on where its electrons go, and have the Fermi level tied to the valence band's top unless they name the conduction band. Where a strain splits either edge, dipoles and slopes take its mean, while the series takes the highest valence state and the lowest conduction one. Under biaxial strain the crystal is a film on the named plane with a free face, and under uniaxial stress a bar along the named direction with free sides, both by linear elasticity. Slopes are for the printed orientation under each equivalent plane or direction. The series takes at each sign the one that lowers the energy most, as if the defect could turn. Each charge is oriented and turned by itself, so the difference of two charges' printed slopes needn't be a level's.", "notes": [], "host_crystal": {"space_group": "Fd-3m", "a_b_c_Å": {"HSE06": [5.439, 5.439, 5.439], "DD-r²SCAN": [5.438, 5.438, 5.438], "r²SCAN": [5.444, 5.444, 5.444]}, "volume_per_atom_Å3": {"HSE06": 20.11, "DD-r²SCAN": 20.1, "r²SCAN": 20.17}, "bulk_modulus_GPa": {"HSE06": 98, "DD-r²SCAN": 99, "r²SCAN": 97}, "elastic_constants_in_HSE06_GPa": {"C11": 169, "C12": 63, "C44": 81}, "band_gap_eV": {"HSE06": 1.14, "DD-r²SCAN": 1.13, "r²SCAN": 0.77}, "gap_under_pressure_meV_per_GPa": {"HSE06": -17.8, "DD-r²SCAN": -17.0, "r²SCAN": -17.7, "G₀W₀": -15.4}, "dipole_to_add_per_unit_charge_for_the_conduction_band_in_HSE06_eV": [-1.7, -1.7, -1.7, 0.0, 0.0, 0.0]}, "states": [{"charge": 1, "net_spin_μB": 0, "structure_in_HSE06": {"point_group_within_0.04_Å": "3m", "in_words": "One Te has 3 Si at 2.59 Å and 1 Ga at 2.72 Å, and lies on a site of Si, which in the perfect crystal has 4 neighbours at a mean 2.35 Å. One Ga has 3 Si at 2.37 Å and 1 Te at 2.72 Å, and lies 0.35 Å from a site of Si, which in the perfect crystal has 4 neighbours at a mean 2.35 Å.", "nearest_atoms_Å": ["Ga -0.79 0.79 0.79", "Te 0.79 -0.79 -0.79", "Si 0.84 2.00 2.00", "Si -2.00 2.00 -0.84", "Si -2.00 -0.84 2.00", "Si -0.71 -2.28 -2.28", "Si 2.28 0.71 -2.28", "Si 2.28 -2.28 0.71"]}, "Bader_charges_and_volumes_in_HSE06": "Te -0.72 e and 33.6 Å³; Ga +0.29 e and 18.4 Å³", "elastic_dipole_eV": {"HSE06": [9.8, 9.8, 9.8, -0.2, 0.2, 0.2], "DD-r²SCAN": [9.7, 9.7, 9.7, -0.2, 0.2, 0.2], "r²SCAN": [9.6, 9.6, 9.6, -0.2, 0.2, 0.2]}, "relaxation_volume_Å3": {"HSE06": 16.0, "DD-r²SCAN": 15.8, "r²SCAN": 16.0}, "relaxation_volume_with_the_Fermi_level_at_the_conduction_band_Å3": {"HSE06": 13.2, "DD-r²SCAN": 13.0, "r²SCAN": 13.1}, "slopes_of_the_formation_energy": {"meV_per_%_of_biaxial_strain": {"(0 0 1), (0 1 0), (1 0 0)": {"HSE06": -123, "DD-r²SCAN": -123, "r²SCAN": -122}}, "meV_per_%_of_strain_under_uniaxial_stress": {"[1 1 0], [1 0 1], [0 1 -1]": {"HSE06": -60, "DD-r²SCAN": -60, "r²SCAN": -59}, "[1 -1 0], [1 0 -1], [0 1 1]": {"HSE06": -56, "DD-r²SCAN": -56, "r²SCAN": -55}}}}, {"charge": 0, "net_spin_μB": 1, "structure_in_HSE06": {"point_group_within_0.04_Å": "3m", "in_words": "One Te has 3 Si at 2.62 Å and 1 Ga at 2.72 Å, and lies on a site of Si, which in the perfect crystal has 4 neighbours at a mean 2.35 Å. One Ga has 3 Si at 2.37 Å and 1 Te at 2.72 Å, and lies 0.30 Å from a site of Si, which in the perfect crystal has 4 neighbours at a mean 2.35 Å.", "nearest_atoms_Å": ["Te 0.79 0.79 -0.79", "Ga -0.79 -0.79 0.78", "Si 0.81 -2.02 2.02", "Si -2.02 0.81 2.02", "Si -2.02 -2.02 -0.81", "Si 2.27 2.27 0.78", "Si 2.27 -0.78 -2.27", "Si -0.78 2.27 -2.27"]}, "Bader_charges_and_volumes_in_HSE06": "Te -0.61 e and 33.3 Å³; Ga +0.29 e and 18.4 Å³", "elastic_dipole_eV": {"HSE06": [8.8, 8.8, 8.8, 1.4, 1.4, -1.4], "DD-r²SCAN": [8.8, 8.8, 8.8, 1.5, 1.5, -1.5], "r²SCAN": [8.6, 8.6, 8.6, 1.4, 1.4, -1.4]}, "relaxation_volume_Å3": {"HSE06": 14.3, "DD-r²SCAN": 14.2, "r²SCAN": 14.3}, "slopes_of_the_formation_energy": {"meV_per_%_of_biaxial_strain": {"(0 0 1), (0 1 0), (1 0 0)": {"HSE06": -110, "DD-r²SCAN": -111, "r²SCAN": -109}}, "meV_per_%_of_strain_under_uniaxial_stress": {"[1 1 0], [1 0 -1], [0 1 -1]": {"HSE06": -36, "DD-r²SCAN": -37, "r²SCAN": -37}, "[1 -1 0], [0 1 1], [1 0 1]": {"HSE06": -67, "DD-r²SCAN": -68, "r²SCAN": -66}}}}], "levels": [{"transition": "(+1/0)", "above_the_valence_band_eV": {"HSE06": 1.08, "DD-r²SCAN": 1.0, "r²SCAN": 0.74}, "growth_of_its_distance_from_the_valence_band_meV_per_GPa": {"HSE06": -11, "DD-r²SCAN": -10, "r²SCAN": -11}, "growth_of_its_distance_from_the_conduction_band_meV_per_GPa": {"HSE06": -7, "DD-r²SCAN": -7, "r²SCAN": -7}}], "agreement_of_the_methods": "Each of the defect's volumes and slopes has 3 methods. Of the 11 that aren't close to zero, they agree on every sign, and their range is a median 1% of the largest size. They agree on the order of the charges' volumes.", "series_in_HSE06": {"hydrostatic_pressure": {"volume_change_%": [-1.5, 0.0, 1.5], "pressure_GPa": [1.52, 0.0, -1.42], "band_gap_eV": [1.109, 1.136, 1.162], "charge_+1": {"change_in_formation_energy_meV": [149, 0, -146], "the_same_at_the_conduction_band_meV": [122, 0, -120], "mean_distance_from_Te_to_its_3_nearest_Si_Å": [2.576, 2.589, 2.601], "mean_distance_from_Ga_to_its_3_nearest_Si_Å": [2.354, 2.365, 2.377]}, "charge_0": {"change_in_formation_energy_meV": [132, 0, -131], "mean_distance_from_Te_to_its_3_nearest_Si_Å": [2.604, 2.617, 2.631], "mean_distance_from_Ga_to_its_3_nearest_Si_Å": [2.354, 2.365, 2.377]}, "(+1/0)_above_the_valence_band_eV": [1.064, 1.08, 1.095]}, "biaxial_strain_on_(0 0 1)_unless_another_is_named": {"strain_%": [-2.0, -1.0, 0.0, 1.0, 2.0], "stress_GPa": [-3.92, -1.9, 0.0, 1.8, 3.49], "volume_change_per_unit_strain": 1.26, "band_gap_eV": [0.89, 1.015, 1.136, 0.965, 0.799], "rise_of_the_valence_top_beyond_its_mean_slope_meV": [97, 46, 0, 86, 169], "what_spin–orbit_coupling_would_add_to_that_rise_meV": [0, 0, 0, -14, -16], "charge_+1": {"change_in_formation_energy_meV": [338, 168, 0, -39, -83], "the_same_at_the_conduction_band_meV": [92, 47, 0, -210, -420], "mean_distance_from_Te_to_its_3_nearest_Si_Å": [2.568, 2.579, 2.589, 2.599, 2.609], "mean_distance_from_Ga_to_its_3_nearest_Si_Å": [2.347, 2.356, 2.365, 2.375, 2.385]}, "charge_0": {"change_in_formation_energy_meV": [175, 97, 0, -127, -284], "mean_distance_from_Te_to_its_3_nearest_Si_Å": [2.59, 2.604, 2.617, 2.626, 2.63], "mean_distance_from_Ga_to_its_3_nearest_Si_Å": [2.347, 2.356, 2.365, 2.375, 2.385]}, "(+1/0)_above_the_valence_band_eV": [0.918, 1.01, 1.08, 0.993, 0.88], "notes": ["At -2%, +1% and +2%, (+1/0) lies in the conduction band, so the charge 0 isn't stable in the gap there, though the supercell holds it."]}, "uniaxial_stress_along_[1 1 0]_unless_another_is_named": {"strain_%": [-1.0, 0.0, 1.0], "stress_GPa": [-1.76, 0.0, 1.7], "volume_change_per_unit_strain": 0.59, "band_gap_eV": [1.027, 1.136, 1.048], "rise_of_the_valence_top_beyond_its_mean_slope_meV": [74, 0, 40], "what_spin–orbit_coupling_would_add_to_that_rise_meV": [-13, 0, -5], "charge_+1": {"direction": ["[1 -1 0]", null, "[1 1 0]"], "change_in_formation_energy_meV": [128, 0, -21], "the_same_at_the_conduction_band_meV": [19, 0, -109], "mean_distance_from_Te_to_its_3_nearest_Si_Å": [2.586, 2.589, 2.595], "mean_distance_from_Ga_to_its_3_nearest_Si_Å": [2.363, 2.365, 2.372]}, "charge_0": {"direction": ["[1 1 0]", null, "[1 -1 0]"], "change_in_formation_energy_meV": [32, 0, -84], "mean_distance_from_Te_to_its_3_nearest_Si_Å": [2.614, 2.617, 2.621], "mean_distance_from_Ga_to_its_3_nearest_Si_Å": [2.363, 2.365, 2.372]}, "(+1/0)_above_the_valence_band_eV": [0.984, 1.08, 1.017]}}, "run_times": ["HSE06 relaxation and search for lower states of the perfect supercell, in the DFT code (256 atoms): 30 s on one H200.", "HSE06 relaxation and search for lower states, in the DFT code, 2 runs (256 atoms): 44 to 51 s each on one H100.", "HSE06 relaxations and searches for lower states under strain of the perfect supercell, in the DFT code, 2 runs (256 atoms): 59 to 105 s each on one H100.", "HSE06 relaxations and searches for lower states under strain of the perfect supercell, in the DFT code, 2 runs (256 atoms): 61 to 65 s each on one H200.", "HSE06 relaxations and searches for lower states under strain, in the DFT code, 2 runs (256 atoms): 311 to 314 s each on one H100.", "DD-r²SCAN relaxation and search for lower states of the perfect supercell, in the DFT code (256 atoms): 47 s on one H200.", "DD-r²SCAN relaxation and search for lower states, in the DFT code, 2 runs (256 atoms): 53 to 69 s each on one H100.", "r²SCAN relaxation and search for lower states of the perfect supercell, in the DFT code (256 atoms): 158 s on 16 vCPUs (AMD EPYC).", "r²SCAN relaxation and search for lower states, in the DFT code, 2 runs (256 atoms): 257 to 650 s each on 16 vCPUs (AMD EPYC 9755)."]}